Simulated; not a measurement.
{"film": "amorphous InGaZnO₄ (cooled at 270 K/ps)", "defect": "one H in an oxygen vacancy", "series": "Single H atoms in oxygen vacancies in amorphous InGaZnO₄ (cooled at 270 K/ps), from site to site", "method": "Plane-wave PAW DFT in our DFT code, at the one k-point (¼, ¼, ¼) and at the film's own fixed lattice. r²SCAN found the structures, with the middle of a smooth cutoff at 330 eV in the searches and then at 540 eV. HSE06, DD-PBE0 and HISS are single points at those structures, at 510 eV. DD-PBE0 has 1/ε∞ = 0.279 of exact exchange, by the film's calculated ε∞, and HISS is a double range-separated hybrid. An even number of electrons was relaxed without spin, and then tested for a lower magnetic state in r²SCAN, but in the hybrids only at saddles with a narrow gap. \"HSE06, relaxed\" is no single point, but has each structure converged again in HSE06. At each charge DFT relaxed starting structures about the site, and for a full shell that stayed there a learned potential proposed more. The lowest form at the site was taken, which needn't be the lowest in the cell. Where hops were searched, it then settled, step by step, into any lower minimum that it reaches with its electrons kept, either over less than 0.2 eV or, if that minimum is no hop away, by a way no higher than its lowest hop. Values are for the settled form unless they say otherwise. Only forms with the H on metal were searched, and a hydroxyl beside trapped electrons may lie lower. Further electrons count as the defect's if a metal within 4.2 Å of the H has a good share of them, so their trap may be a new bond beside it. Some starts at −1 moved metals or an O by 1 to 3 Å to make room for one, and how fast such a form arises is unknown. The learned potential followed up only the first round of those starts, and only where that gave a new or lower form. A hop moves an O or H by over 1.5 Å to another site, or changes what an H is bonded to. It keeps any trapped electrons at every minimum and saddle on its way, and in r²SCAN has a barrier back of at least 0.15 eV. Its barrier is r²SCAN's highest saddle over the start, with no zero-point energy or correction for images. Where it has several, those within 0.1 eV of that one were tested too, and some lower ones, as where its prefactor is large. Its rate adds the waiting time over any of them that lengthens the wait by a quarter or more in some method. An untested one may still be the slowest. A rate is along that one way, and counts no time in any minimum but the start. A hop's end may fall further. A single hop may be undone, so these aren't the activation energies of diffusion. Climbing-image nudged elastic bands (NEBs) ran towards the likeliest neighbouring minima. A saddle was sought at each hump, and any that converged was relaxed down both sides, until saddles, or NEBs with no hump, joined the two ends, or a few rounds had run. The lowest hops found are given, with each sort of end in turn. Rates are from harmonic transition-state theory with quantum modes and no thermal expansion, times Skodje and Truhlar's tunnelling factor for a parabolic barrier. A prefactor is one saddle's rate divided by exp(−barrier/kT), so it includes the zero-point energy, which the barrier leaves out. Every method's rate has r²SCAN's prefactor, in which any other mode within 15 cm⁻¹ of zero counts as 15. The modes are the whole cell's, at the lower cutoff. Structures and charges are r²SCAN's. In, Ga and Zn count as bonded to O within 2.65, 2.35 and 2.5 Å, and to H within 2.45, 2.2 and 2.25. A bond to O is broken or made if it passes that by 0.15 Å on both sides. Coordinates are in Å from the O, the vacant site, the H or the middle of two H.", "film's_making": "The film is modelled by 8 cubic, periodic and stoichiometric cells of 168 atoms, with no surface and no hydrogen of their own. A learned potential cooled each from a melt, at 270 K/ps from 1,900 to 700 K, at no pressure. r²SCAN relaxed the cells to zero pressure, though a cube keeps a shear stress of about 1 GPa, and aged them: it put a vacancy (neutral, and +2) or a proton at each O, or a hydride beside each metal atom, relaxed, undid that and relaxed again, and kept any form that was over 0.04 eV lower with no O–O or metal–metal bond. A wider search can still find lower ones. A sputtered or ALD film isn't made so, and its structure may differ.", "known_errors": "At 34 sites r²SCAN's search was repeated with twice the effort and another seed. Of their 50 lowest barriers, 37 stayed within 0.05 eV. The rest moved by a median of 24%, and three several-fold, mostly as the defect began in another form. At the full cutoff and with opposite finite differences, 12 hops' r²SCAN prefactors moved by 0.08 of a decade (root mean square; 20%), but the harmonic approximation itself wasn't tested. Converged again in cells eight times as large, in r²SCAN at the lower cutoff, 61 barriers moved by 0.10 eV (root mean square; 12% of their mean), and most where the defect rearranges the film widely. Nine more had saddles whose filled level lay over r²SCAN's conduction edge or within 0.3 eV of it, and at least four of those ionised. Even with their electrons kept at the defect, the nine fell by 25% on average (17% in HSE06 at those structures), and two by over 75%. At the same structures, 31 r²SCAN barriers differed in VASP by 0.05 eV (root mean square; 6%). Against the RPA at the same structures, 36 barriers of defects with H were on average 12% lower in r²SCAN, and 7 to 8% in HSE06 and DD-PBE0, while HISS's scattered by 12%. For 24 of bare vacancies, the root mean square difference was 5% in HSE06 and DD-PBE0, 10% in r²SCAN and 14% in HISS.", "lab_check": "We found no measured barrier or rate that is known to be this defect's, so these values are unchecked. Models of films' anneals and transistors' drift that were built on like calculations have missed their tests against measurements.", "cell": {"atoms": "In24 Ga24 Zn24 O96", "side_Å": 13.06, "film's_density_g/cm³": 5.75}, "site": "cell 1, site 88 (In2Ga), an O that was chosen at random, apart from its cell's others", "charges": [{"charge": "+1", "start": {"vacant_O_site_in_the_perfect_film": {"its_metals_(and_how_many_O_each_has)": "Ga at 1.81 Å (4 O), In at 2.07 Å (6 O), In at 2.26 Å (6 O)", "Bader_charge_e": -1.29, "electron's_potential_energy_over_the_mean_at_O_eV": 0.27}, "hydrogen_is": "H on metal", "hydrogen": [{"nearest_O_Å": 2.784, "its_metals": "Ga at 1.58 Å (3 O)", "Bader_charge_e": -0.42}]}, "search": "36 relaxations at neighbouring places, 23 NEBs and 24 saddles", "hops": [{"hop": "from H on metal to a hydroxyl", "saddles_on_the_way": 1, "H_moves_Å": [2.13], "film's_change": {"furthest_move": "In by 0.75 Å", "move_over_0.5_Å": "2 In, 5 O and 1 Ga", "bonds_broken": "3 In–O, 2 Ga–O and 1 Zn–O", "bonds_made": "2 In–O and 1 Ga–O"}, "saddle": {"its_unstable_mode_moves_most": "H", "hydrogen": [{"nearest_O_Å": 1.585, "its_metals": "Ga at 1.70 Å (3 O), In at 2.22 Å (5 O)", "Bader_charge_e": -0.16}], "atoms_within_3.5_Å_of_the_moving_H_xyz": "H 0.00 0.00 0.00; O 1.24 -0.99 -0.08; Ga -1.52 -0.74 0.18; In -0.50 2.03 0.76; In 2.55 0.60 0.18; O -1.20 -1.93 1.51; O 1.47 1.58 1.79; In 0.72 -2.62 1.17; O -2.47 -1.61 -1.14; O 0.48 3.06 -0.71; O 2.25 1.23 -1.89; O -3.06 0.07 0.91; O -1.06 1.43 -2.88; O 1.04 -1.16 3.08; O -2.39 2.52 -0.39", "imaginary_wavenumber_cm⁻¹": 1071}, "end": {"hydrogen_is": "a hydroxyl", "hydrogen": [{"nearest_O_Å": 0.967, "next_O_Å": 2.59, "between_those_O_Å": 2.9, "nearest_O's_metals": "In at 2.20 Å (6 O), In at 2.21 Å (5 O)", "Bader_charge_e": 0.57}], "trapped_electrons": {"of_the_highest_filled_level": "Ga with 3 O has 18% (and gains 0.62 e), In with 4 O has 17% (and gains 0.56 e)", "closest_of_those_metals": "Ga–In at 2.63 Å, against 3.33 in the perfect film"}}, "end_over_the_start_eV": {"r²SCAN": -0.27, "HSE06": -0.26, "DD-PBE0": -0.21, "HISS": 0.01, "HSE06, relaxed": -0.27}, "barrier_eV": {"r²SCAN": 1.26, "HSE06": 1.42, "DD-PBE0": 1.51, "HISS": 1.85, "HSE06, relaxed": 1.42}, "barrier's_range_across_methods": {"eV": 0.59, "percent_of_their_mean": 40}, "zero-point_change_eV": -0.15, "rates": {"100 °C": {"prefactor_THz": 9000.0, "log10_of_the_rate_per_second": {"r²SCAN": -1.1, "HSE06": -3.3, "DD-PBE0": -4.4, "HISS": -9.0, "HSE06, relaxed": -3.2}, "range_in_decades": 8.0, "H's_rate_over_D's": 2.8}, "250 °C": {"prefactor_THz": 2800.0, "log10_of_the_rate_per_second": {"r²SCAN": 3.3, "HSE06": 1.8, "DD-PBE0": 0.9, "HISS": -2.4, "HSE06, relaxed": 1.8}, "range_in_decades": 5.7, "H's_rate_over_D's": 2.0}, "400 °C": {"prefactor_THz": 1800.0, "log10_of_the_rate_per_second": {"r²SCAN": 5.8, "HSE06": 4.6, "DD-PBE0": 4.0, "HISS": 1.4, "HSE06, relaxed": 4.6}, "range_in_decades": 4.4, "H's_rate_over_D's": 1.7}}, "notes": ["Its prefactor is unusually large, as the modes are much softer at the saddle. The harmonic rate may be too high."]}, {"hop": "from H on metal to a hydroxyl", "saddles_on_the_way": 1, "H_moves_Å": [1.5], "film's_change": {"furthest_move": "O by 0.45 Å"}, "saddle": {"its_unstable_mode_moves_most": "H", "hydrogen": [{"nearest_O_Å": 1.29, "next_O_Å": 2.74, "between_those_O_Å": 2.96, "nearest_O's_metals": "Ga at 1.91 Å (4 O), Ga at 2.00 Å (4 O), In at 2.29 Å (5 O)", "Bader_charge_e": 0.19}], "atoms_within_3.5_Å_of_the_moving_H_xyz": "H 0.00 0.00 0.00; O -0.09 0.65 -1.11; Ga -0.61 -1.15 1.46; Ga -1.91 1.29 -0.56; Ga 0.28 -0.44 -2.64; O -1.47 2.02 1.12; In 0.30 1.68 2.29; In 1.78 1.98 -1.23; O -2.82 -0.23 -0.80; O 1.57 2.38 0.80; O -1.78 -2.39 0.65; O 1.78 -1.39 -2.25; O 3.14 0.60 -0.57; O -2.15 -0.49 2.49; In 3.16 0.22 1.47", "imaginary_wavenumber_cm⁻¹": 1313}, "end": {"hydrogen_is": "a hydroxyl", "hydrogen": [{"nearest_O_Å": 0.986, "next_O_Å": 2.78, "between_those_O_Å": 2.99, "nearest_O's_metals": "Ga at 1.94 Å (4 O), Ga at 2.11 Å (4 O), In at 2.45 Å (5 O)", "Bader_charge_e": 0.56}], "trapped_electrons": {"of_the_highest_filled_level": "Ga with 3 O has 18% (and gains 0.73 e), In with 5 O has 13% (and gains 0.43 e)", "closest_of_those_metals": "Ga–In at 2.77 Å, against 3.33 in the perfect film"}}, "end_over_the_start_eV": {"r²SCAN": 0.93, "HSE06": 0.93, "DD-PBE0": 0.98, "HISS": 1.22, "HSE06, relaxed": 0.93}, "barrier_eV": {"r²SCAN": 1.38, "HSE06": 1.49, "DD-PBE0": 1.56, "HISS": 1.85, "HSE06, relaxed": 1.49}, "barrier's_range_across_methods": {"eV": 0.47, "percent_of_their_mean": 31}, "zero-point_change_eV": -0.11, "rates": {"100 °C": {"prefactor_THz": 1000.0, "log10_of_the_rate_per_second": {"r²SCAN": -3.6, "HSE06": -5.1, "DD-PBE0": -6.1, "HISS": -10.0, "HSE06, relaxed": -5.1}, "range_in_decades": 6.4, "H's_rate_over_D's": 4.1}, "250 °C": {"prefactor_THz": 260.0, "log10_of_the_rate_per_second": {"r²SCAN": 1.1, "HSE06": 0.1, "DD-PBE0": -0.6, "HISS": -3.4, "HSE06, relaxed": 0.1}, "range_in_decades": 4.6, "H's_rate_over_D's": 2.3}, "400 °C": {"prefactor_THz": 160.0, "log10_of_the_rate_per_second": {"r²SCAN": 3.9, "HSE06": 3.0, "DD-PBE0": 2.5, "HISS": 0.3, "HSE06, relaxed": 3.1}, "range_in_decades": 3.6, "H's_rate_over_D's": 1.9}}}, {"hop": "H moves among the metals", "saddles_on_the_way": 1, "H_moves_Å": [4.04], "film's_change": {"furthest_move": "O by 1.98 Å", "move_over_0.5_Å": "5 O and 1 Ga", "bonds_broken": "2 Ga–O and 1 Zn–O", "bonds_made": "1 In–O and 3 Ga–O"}, "saddle": {"its_unstable_mode_moves_most": "H", "hydrogen": [{"nearest_O_Å": 2.406, "its_metals": "Zn at 1.86 Å (4 O), Ga at 2.01 Å (4 O), In at 2.28 Å (5 O)", "Bader_charge_e": -0.49}], "atoms_within_3.5_Å_of_the_moving_H_xyz": "H 0.00 0.00 0.00; Zn -0.96 -1.50 0.54; Ga 1.91 0.08 0.63; In 0.08 1.62 -1.60; Zn -0.91 1.61 1.50; O -0.26 -2.03 -1.26; O 1.08 1.52 1.63; O 2.04 1.06 -0.99; O -1.71 -0.17 1.91; O -1.40 2.37 -0.21; O 2.15 -1.73 0.23; O -0.12 -2.45 2.05; O -2.71 -0.83 -1.65; Zn -2.86 1.20 -1.11; O -1.64 1.28 -2.71", "imaginary_wavenumber_cm⁻¹": 157}, "end": {"hydrogen_is": "H on metal", "hydrogen": [{"nearest_O_Å": 2.318, "its_metals": "Ga at 1.61 Å (4 O), Zn at 1.89 Å (4 O)", "Bader_charge_e": -0.46}]}, "end_over_the_start_eV": {"r²SCAN": 0.48, "HSE06": 0.54, "DD-PBE0": 0.57, "HISS": 0.74, "HSE06, relaxed": 0.54}, "barrier_eV": {"r²SCAN": 1.9, "HSE06": 2.01, "DD-PBE0": 2.04, "HISS": 2.24, "HSE06, relaxed": 2.0}, "barrier's_range_across_methods": {"eV": 0.34, "percent_of_their_mean": 17}, "zero-point_change_eV": -0.09, "rates": {"100 °C": {"prefactor_THz": 2200.0, "log10_of_the_rate_per_second": {"r²SCAN": -10.4, "HSE06": -11.8, "DD-PBE0": -12.3, "HISS": -15.0, "HSE06, relaxed": -11.7}, "range_in_decades": 4.6, "H's_rate_over_D's": 1.5}, "250 °C": {"prefactor_THz": 1400.0, "log10_of_the_rate_per_second": {"r²SCAN": -3.2, "HSE06": -4.2, "DD-PBE0": -4.5, "HISS": -6.5, "HSE06, relaxed": -4.1}, "range_in_decades": 3.3, "H's_rate_over_D's": 1.3}, "400 °C": {"prefactor_THz": 1200.0, "log10_of_the_rate_per_second": {"r²SCAN": 0.8, "HSE06": 0.0, "DD-PBE0": -0.2, "HISS": -1.7, "HSE06, relaxed": 0.1}, "range_in_decades": 2.6, "H's_rate_over_D's": 1.2}}, "notes": ["Its prefactor is unusually large, as the modes are much softer at the saddle. The harmonic rate may be too high."]}]}], "note_on_the_runs": "A run of rough relaxations has up to four, with the time of all and the steps of the longest.", "run_times": ["rough r²SCAN relaxations of a search, in our DFT code, 9 runs (168 atoms): 293 to 652 s each on 8 vCPUs (AMD EPYC).", "rough r²SCAN bands, with their saddles and descents, in our DFT code, 23 runs (168 atoms): 151 to 2,324 s each on 8 vCPUs (AMD EPYC, Intel Xeon).", "r²SCAN saddle search and single point, in our DFT code, 3 runs (168 atoms): 239 to 512 s each on 8 vCPUs (AMD EPYC, Intel Xeon).", "single points in HSE06, DD-PBE0, HISS, with the search for lower states, in our DFT code, 5 runs (168 atoms): 39 to 69 s each on one H200.", "HSE06 saddle search and single point, in our DFT code, 3 runs (168 atoms): 28 to 101 s each on one H200.", "r²SCAN relaxation and single point, in our DFT code, 3 runs (168 atoms): 173 to 282 s each on 8 vCPUs (AMD EPYC).", "HSE06 relaxation and single point, in our DFT code, 3 runs (168 atoms): 22 to 24 s each on one H200.", "the whole cell's rough r²SCAN force constants, by finite differences, in our DFT code, 3 runs (168 atoms): 165 to 193 s each on one H200.", "single points in HSE06, DD-PBE0, HISS, with the search for lower states, in our DFT code (168 atoms): 46 s on one H100.", "the whole cell's rough r²SCAN force constants, by finite differences, in our DFT code (168 atoms): 193 s on one H100."]}